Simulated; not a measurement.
{"material": "P6₃/mmc Ru(10-10) on P2/c GdTaO₄(001)", "family": "metals on semiconductors and insulators", "design": {"substrate": "GdTaO4", "film": "Ru", "fit": 1}, "method": "One abrupt interface between two stoichiometric slabs in vacuum, at 0 K, with the film strained to the substrate. Indices are on the axes of each space group's standard setting. Each crystal was relaxed beforehand in r²SCAN+rVV10 in VASP. The learned potential PET-MAD ranked its faces and endings, and with D3 chose the arrangement, and but for magnetic metals and some other magnets set the film's thinning and inner displacements and each slab's far face, which DFT holds as they are. r²SCAN+rVV10 in our DFT code (PAW, 480 eV, dipole correction) relaxed up to 6 Å on each side of the interface, and the same atoms of each slab alone, for up to three pairs of endings. The values are those of the pair with the highest work of separation less the cost of its two cuts, which is the potential's less what the bare slabs gain in DFT. Band edges are those of the unstrained bulk crystals in HSE06, plus any spin–orbit shift from r²SCAN in VASP, lined up by the atoms' potentials in each slab's middle, and followed to the interface along any field there.", "check_against_measurements": {"summary": "The barriers were compared with published measurements on 249 pairs, whatever face was measured and with a pair's two barriers related by its measured gap, and were 0.45 eV off for electrons and 0.53 for holes (root mean square), with the largest misses on wide gaps. Their differences between two substrates under one metal beat predicting none, though for electrons only narrowly without the gaps of over 5 eV, but those between two metals on one substrate didn't: they were 0.44 eV off against 0.38, though 70% of those measured at 0.2 eV or more had the right sign. The works were compared with those of 62 pairs, mostly from liquid drops on ceramics or glass and then raised by 28% (the median by which the solid metals' calculated surface energies exceed their liquids' measured surface tensions), and were 0.76 J/m² too high on average, most of all on nitrides, SiC and diamond, and their differences were worse than predicting none (1.04 against 0.54 J/m²). The dipole is unchecked. Where two metals' barriers were calculated to differ by 0.65 eV or more, the measured difference was typically a third of that, so a ranking of metals is the calculation's, and may not hold in real contacts. The 25 electron barriers that were calculated at 0.6 eV or less, with 1.5 eV or more for holes, were 0.5 eV too low on average. About a fifth of the library was added after this comparison: most of its magnets, ordered alloys and semimetals, every crystal of over 24 atoms, and those with Pr, Nd or a noble gas. Eleven electron barriers with those metals, seven of them Cr's, were then 0.77 eV off, or 0.43 without Cr on BN, which was 2.2 eV too low. Three more were stopped unfinished.", "properties": {"electron barrier": {"bar": "missed, with an error in a change of substrate of 0.63 eV, against a bar of 0.40 and 1.31 for predicting no change", "least_change_taken_as_resolved": "0.65 eV"}, "hole barrier": {"bar": "missed, with an error in a change of substrate of 0.80 eV, against a bar of 0.40 and 1.71 for predicting no change", "least_change_taken_as_resolved": "0.8 eV"}}, "failed": {"a barrier's change between two metals on one substrate": "an error of 0.44 eV, against a bar of 0.40 and 0.38 for predicting no change", "work of separation": "an error in a change of 1.04 J/m², against a bar of 0.45 and 0.54 for predicting no change"}}, "known_limit": "Against measurements of liquid metals on crystals with a gap, this method's works of separation did worse than predicting no change. They are those of ideal, clean faces, and can be many times the measured ones, above all on diamond, SiC and nitrides. Where our DFT code holds a lanthanide's 4f shell in the core, it uses pslibrary's PAW files with an added f projector. That projector was set by agreement with VASP, so a repeat in VASP isn't wholly independent.", "warnings": ["The 4f electrons of Gd are held in the core, as for a trivalent atom, by pslibrary's PAW files with an added f projector that was set by agreement with VASP.", "Nothing tests how far the two crystals would react in time, or whether this interface could be grown. Other faces, endings or oxygen contents can give very different values."], "caution": "Some of these results are doubtful; see the notes after them.", "substrate": {"formula": "GdTaO4", "space_group": "P2/c", "lattice_lengths_A": [5.141, 5.462, 5.326], "face": "(001)", "cells_in_the_ending": 1, "outer_planes_before_relaxing": "O, O at 0.5 Å, GdTa at 1.3 Å, O at 2.1 Å (the cut goes through a plane of O₂, and leaves it partly filled, with O)", "on_the_relaxed_bare_face": "each element's outermost atom lies at a depth of 0.0 Å for O, 1.1 Å for Gd and 1.1 Å for Ta", "hse06_gap_eV": 5.6, "r2scan_rvv10_gap_without_spin_orbit_coupling_eV": 4.54, "spin_orbit_coupling_included": true, "bare_ionisation_energy_eV": 8.45, "bare_electron_affinity_eV": 2.85}, "film": {"formula": "Ru", "space_group": "P6_3/mmc", "lattice_lengths_A": [2.699, 2.699, 4.267], "face": "(10-10)", "cells_in_the_ending": 1, "outer_planes_before_relaxing": "Ru, Ru at 0.8 Å, Ru at 2.3 Å", "note": "The lattice lengths are the unstrained crystal's, and the bare levels the strained film's.", "bare_work_function_eV": 4.86}, "fit": "7 cells of Ru(10-10) on 3 of GdTaO₄(001), with [1-21-3] along [100], in 84.2 Å² and 196 atoms; the film is strained by +2.6% and +1.8% in the plane and −1.2% along its normal", "values": {"electron_barrier_eV": 2.0, "hole_barrier_eV": 3.6, "work_of_separation_J_per_m2": 1.6, "shortest_distance_across_A": 2.0, "interface_dipole_eV": -0.0}, "standard_errors": {}, "definitions": {"electron_barrier_eV": "The substrate's conduction edge less the Fermi level.", "hole_barrier_eV": "The Fermi level less the substrate's valence edge.", "work_of_separation_J_per_m2": "The energy to part the interface into two relaxed slabs, with the film still strained.", "shortest_distance_across_A": "The shortest distance between an atom of the substrate and one of the film.", "interface_dipole_eV": "How far joining raises the film's levels against the substrate's, from where a common vacuum level puts them."}, "search": ["the learned potential PET-MAD, with D3's dispersion, relaxed 32 placings, and has a work of separation of 1.54 J/m² for this one", "GdTaO₄ ends, before relaxing and in one cell of its face, in O, O at 0.5 Å, GdTa at 1.3 Å, O at 2.1 Å (the cut goes through a plane of O₂, and leaves it partly filled, with O)", "Ru ends, before relaxing and in one cell of its face, in Ru, Ru at 0.8 Å, Ru at 2.3 Å", "the potential has no spin, and was given Y in place of Gd"], "other_endings": [], "bonding": "shortest distance across 2.00 Å (Ru–O, the film's atom first); contacts within 1.17 times their covalent radii and 0.7 Å of both atoms' shortest: Ru–O 10.7 per nm² at 2.00–2.30 Å, Ru–Ta 3.6 per nm² at 2.74–3.27 Å, Ru–Gd 1.2 per nm² at 3.30 Å", "structure": {"cell_A": [[5.141, 0.0, 0.0], [0.0, 16.385, 0.0], [0.0, 0.0, 43.2]], "symbols": "O O Gd Ta O O O O Gd Ta O O O O Gd Ta O O O O Gd Ta O O O O Gd Ta O O O O Gd Ta O O O O Gd Ta O O O O Gd Ta O O O O Gd Ta O O O O Gd Ta O O O O Gd Ta O O O O Gd Ta O O O O Gd Ta O O O O Gd Ta O O O O Gd Ta O O O O Gd Ta O O O O Gd Ta O O O O Gd Ta O O O O Gd Ta O O O O Gd Ta O O O O Gd Ta O O Ru Ru Ru Ru Ru Ru Ru Ru Ru Ru Ru Ru Ru Ru Ru Ru Ru Ru Ru Ru Ru Ru Ru Ru Ru Ru Ru Ru Ru Ru Ru Ru Ru Ru Ru Ru Ru Ru Ru Ru Ru Ru Ru Ru Ru Ru Ru Ru Ru Ru Ru Ru Ru Ru Ru Ru Ru Ru Ru Ru Ru Ru Ru Ru Ru Ru Ru Ru Ru Ru", "substrate_atoms": 126, "positions_from_the_learned_potential_A": [[0.25, 2.74, 7.04], [3.38, 5.14, 7.22], [1.88, 1.29, 8.14], [4.48, 3.94, 8.09], [0.67, 5.08, 8.83], [3.16, 2.97, 9.18], [0.49, 2.45, 9.64], [3.1, 0.41, 9.9], [1.69, 4.16, 10.72], [4.28, 1.62, 10.73], [0.29, 0.4, 11.53], [2.93, 2.41, 11.94], [0.17, 3.02, 12.15], [2.78, 5.01, 12.57], [1.39, 1.28, 13.35], [3.96, 3.79, 13.35], [0.0, 5.01, 14.14], [2.63, 3.07, 14.63], [4.99, 2.39, 14.72], [2.47, 0.46, 15.22], [1.08, 4.18, 16.0], [3.65, 1.68, 16.0], [4.84, 0.46, 16.78], [2.32, 2.39, 17.28], [4.68, 3.07, 17.36], [2.16, 5.01, 17.86], [0.77, 1.28, 18.64], [3.34, 3.79, 18.64], [4.53, 5.01, 19.42], [2.01, 3.01, 19.87], [4.39, 2.42, 20.09], [1.87, 0.4, 20.52], [0.49, 4.13, 21.28], [3.03, 1.64, 21.29], [4.24, 0.43, 22.1], [1.7, 2.47, 22.41], [4.17, 3.01, 22.89], [1.63, 5.01, 23.19], [0.29, 1.29, 23.91], [2.86, 3.91, 24.05], [4.15, 5.14, 24.67], [2.25, 2.13, 24.8], [0.25, 8.2, 7.04], [3.38, 10.6, 7.22], [1.88, 6.76, 8.14], [4.48, 9.41, 8.09], [0.67, 10.54, 8.83], [3.16, 8.44, 9.18], [0.49, 7.91, 9.64], [3.1, 5.87, 9.9], [1.69, 9.62, 10.72], [4.28, 7.09, 10.73], [0.29, 5.86, 11.53], [2.93, 7.87, 11.94], [0.17, 8.48, 12.15], [2.78, 10.47, 12.57], [1.39, 6.74, 13.35], [3.96, 9.25, 13.35], [0.0, 10.47, 14.14], [2.63, 8.53, 14.63], [4.99, 7.86, 14.72], [2.47, 5.92, 15.22], [1.08, 9.64, 16.0], [3.65, 7.14, 16.0], [4.84, 5.92, 16.78], [2.32, 7.86, 17.28], [4.68, 8.53, 17.36], [2.16, 10.47, 17.86], [0.77, 6.74, 18.64], [3.34, 9.25, 18.64], [4.53, 10.47, 19.42], [2.02, 8.47, 19.87], [4.41, 7.87, 20.05], [1.89, 5.85, 20.49], [0.47, 9.6, 21.23], [3.07, 7.06, 21.24], [4.29, 5.9, 22.06], [1.77, 7.92, 22.4], [4.21, 8.5, 22.81], [1.37, 10.33, 23.19], [0.35, 6.78, 23.82], [2.78, 9.26, 23.89], [3.6, 10.8, 24.7], [2.22, 7.71, 24.91], [0.25, 13.66, 7.04], [3.38, 16.06, 7.22], [1.88, 12.22, 8.14], [4.48, 14.87, 8.09], [0.67, 16.0, 8.83], [3.16, 13.9, 9.18], [0.49, 13.37, 9.64], [3.1, 11.33, 9.9], [1.69, 15.09, 10.72], [4.28, 12.55, 10.73], [0.29, 11.32, 11.53], [2.93, 13.33, 11.94], [0.17, 13.95, 12.15], [2.78, 15.93, 12.57], [1.39, 12.21, 13.35], [3.96, 14.71, 13.35], [0.0, 15.93, 14.14], [2.63, 13.99, 14.63], [4.99, 13.32, 14.72], [2.47, 11.38, 15.22], [1.08, 15.1, 16.0], [3.65, 12.6, 16.0], [4.84, 11.38, 16.78], [2.32, 13.32, 17.28], [4.68, 13.99, 17.36], [2.16, 15.93, 17.86], [0.77, 12.21, 18.64], [3.34, 14.71, 18.64], [4.53, 15.93, 19.42], [1.99, 13.94, 19.86], [4.38, 13.35, 20.09], [1.83, 11.33, 20.48], [0.46, 15.1, 21.29], [2.99, 12.56, 21.25], [4.13, 11.29, 22.05], [1.67, 13.38, 22.39], [4.1, 13.9, 22.88], [1.51, 15.89, 23.28], [0.15, 12.06, 23.83], [2.74, 14.68, 24.02], [3.94, 16.09, 24.71], [1.77, 13.28, 24.82], [1.96, 15.0, 36.16], [4.54, 15.0, 35.54], [1.23, 16.17, 34.02], [3.8, 16.17, 33.27], [1.96, 15.0, 31.68], [4.53, 15.0, 30.98], [1.23, 16.17, 29.41], [3.79, 16.18, 28.65], [1.93, 15.06, 27.16], [4.45, 15.01, 26.44], [3.43, 12.66, 36.16], [0.86, 12.66, 35.54], [2.7, 13.83, 34.02], [0.13, 13.83, 33.27], [3.43, 12.66, 31.68], [0.87, 12.65, 30.98], [2.71, 13.83, 29.4], [0.14, 13.86, 28.7], [3.52, 12.7, 27.19], [0.93, 12.71, 26.55], [4.9, 10.31, 36.16], [2.33, 10.32, 35.54], [4.17, 11.49, 34.02], [1.6, 11.49, 33.27], [4.9, 10.32, 31.68], [2.34, 10.3, 30.95], [4.19, 11.48, 29.39], [1.63, 11.48, 28.68], [5.01, 10.32, 27.12], [2.49, 10.42, 26.42], [2.7, 5.63, 36.16], [0.13, 5.64, 35.54], [1.97, 6.81, 34.02], [4.53, 6.81, 33.27], [2.7, 5.63, 31.68], [0.11, 5.65, 30.96], [1.96, 6.81, 29.35], [4.53, 6.79, 28.6], [2.6, 5.59, 27.15], [0.02, 5.53, 26.45], [1.23, 7.97, 36.16], [3.8, 7.98, 35.54], [0.5, 9.15, 34.02], [3.07, 9.15, 33.27], [1.23, 7.98, 31.68], [3.8, 7.98, 30.94], [0.5, 9.12, 29.34], [3.07, 9.16, 28.59], [1.15, 7.98, 27.05], [3.69, 7.95, 26.37], [4.17, 3.29, 36.16], [1.6, 3.3, 35.54], [3.44, 4.47, 34.02], [0.86, 4.47, 33.27], [4.17, 3.29, 31.68], [1.6, 3.29, 30.97], [3.41, 4.46, 29.37], [0.84, 4.44, 28.66], [4.18, 3.22, 27.14], [1.59, 3.27, 26.42], [0.49, 0.95, 36.16], [3.07, 0.96, 35.54], [4.91, 2.13, 34.02], [2.33, 2.13, 33.27], [0.5, 0.95, 31.68], [3.07, 0.96, 30.95], [4.9, 2.12, 29.4], [2.34, 2.1, 28.65], [0.49, 0.93, 27.17], [3.1, 0.92, 26.3]], "relaxed_positions_A": [[0.25, 2.74, 7.04], [3.38, 5.14, 7.22], [1.88, 1.29, 8.14], [4.48, 3.94, 8.09], [0.67, 5.08, 8.83], [3.16, 2.97, 9.18], [0.49, 2.45, 9.64], [3.1, 0.41, 9.9], [1.69, 4.16, 10.72], [4.28, 1.62, 10.73], [0.29, 0.4, 11.53], [2.93, 2.41, 11.94], [0.17, 3.02, 12.15], [2.78, 5.01, 12.57], [1.39, 1.28, 13.35], [3.96, 3.79, 13.35], [0.0, 5.01, 14.14], [2.63, 3.07, 14.63], [4.99, 2.39, 14.72], [2.47, 0.46, 15.22], [1.08, 4.18, 16.0], [3.65, 1.68, 16.0], [4.84, 0.46, 16.78], [2.32, 2.39, 17.28], [4.68, 3.07, 17.36], [2.16, 5.01, 17.86], [0.77, 1.28, 18.64], [3.34, 3.79, 18.64], [4.53, 5.01, 19.42], [2.01, 3.03, 19.87], [4.38, 2.42, 20.08], [1.88, 0.41, 20.53], [0.48, 4.14, 21.32], [3.03, 1.66, 21.32], [4.21, 0.44, 22.12], [1.68, 2.46, 22.43], [4.14, 3.02, 22.87], [1.62, 5.02, 23.22], [0.28, 1.3, 23.96], [2.84, 3.9, 24.08], [4.12, 5.12, 24.73], [2.29, 2.12, 24.82], [0.25, 8.2, 7.04], [3.38, 10.6, 7.22], [1.88, 6.76, 8.14], [4.48, 9.41, 8.09], [0.67, 10.54, 8.83], [3.16, 8.44, 9.18], [0.49, 7.91, 9.64], [3.1, 5.87, 9.9], [1.69, 9.62, 10.72], [4.28, 7.09, 10.73], [0.29, 5.86, 11.53], [2.93, 7.87, 11.94], [0.17, 8.48, 12.15], [2.78, 10.47, 12.57], [1.39, 6.74, 13.35], [3.96, 9.25, 13.35], [0.0, 10.47, 14.14], [2.63, 8.53, 14.63], [4.99, 7.86, 14.72], [2.47, 5.92, 15.22], [1.08, 9.64, 16.0], [3.65, 7.14, 16.0], [4.84, 5.92, 16.78], [2.32, 7.86, 17.28], [4.68, 8.53, 17.36], [2.16, 10.47, 17.86], [0.77, 6.74, 18.64], [3.34, 9.25, 18.64], [4.53, 10.47, 19.42], [2.01, 8.49, 19.87], [4.39, 7.87, 20.04], [1.89, 5.87, 20.5], [0.46, 9.6, 21.27], [3.06, 7.09, 21.27], [4.25, 5.91, 22.08], [1.75, 7.92, 22.43], [4.17, 8.5, 22.82], [1.36, 10.35, 23.24], [0.32, 6.79, 23.88], [2.75, 9.27, 23.94], [3.61, 10.78, 24.73], [2.15, 7.75, 25.0], [0.25, 13.66, 7.04], [3.38, 16.06, 7.22], [1.88, 12.22, 8.14], [4.48, 14.87, 8.09], [0.67, 16.0, 8.83], [3.16, 13.9, 9.18], [0.49, 13.37, 9.64], [3.1, 11.33, 9.9], [1.69, 15.09, 10.72], [4.28, 12.55, 10.73], [0.29, 11.32, 11.53], [2.93, 13.33, 11.94], [0.17, 13.95, 12.15], [2.78, 15.93, 12.57], [1.39, 12.21, 13.35], [3.96, 14.71, 13.35], [0.0, 15.93, 14.14], [2.63, 13.99, 14.63], [4.99, 13.32, 14.72], [2.47, 11.38, 15.22], [1.08, 15.1, 16.0], [3.65, 12.6, 16.0], [4.84, 11.38, 16.78], [2.32, 13.32, 17.28], [4.68, 13.99, 17.36], [2.16, 15.93, 17.86], [0.77, 12.21, 18.64], [3.34, 14.71, 18.64], [4.53, 15.93, 19.42], [1.99, 13.96, 19.86], [4.37, 13.35, 20.07], [1.83, 11.35, 20.5], [0.45, 15.1, 21.33], [2.99, 12.59, 21.27], [4.1, 11.3, 22.05], [1.66, 13.38, 22.41], [4.07, 13.91, 22.85], [1.5, 15.88, 23.31], [0.13, 12.1, 23.87], [2.73, 14.68, 24.05], [3.97, 16.04, 24.73], [1.8, 13.25, 24.88], [1.99, 14.96, 36.22], [4.57, 14.96, 35.59], [1.26, 16.13, 34.08], [3.83, 16.13, 33.33], [2.0, 14.96, 31.74], [4.56, 14.97, 31.02], [1.26, 16.14, 29.45], [3.83, 16.12, 28.69], [1.97, 15.03, 27.2], [4.49, 14.97, 26.47], [3.46, 12.62, 36.22], [0.89, 12.62, 35.59], [2.73, 13.79, 34.08], [0.16, 13.79, 33.33], [3.46, 12.62, 31.74], [0.9, 12.61, 31.02], [2.72, 13.79, 29.45], [0.16, 13.83, 28.72], [3.55, 12.66, 27.21], [0.95, 12.69, 26.6], [4.93, 10.28, 36.22], [2.36, 10.28, 35.59], [4.2, 11.45, 34.08], [1.63, 11.45, 33.33], [4.93, 10.28, 31.74], [2.37, 10.27, 31.0], [4.2, 11.44, 29.42], [1.66, 11.45, 28.71], [5.04, 10.28, 27.17], [2.52, 10.37, 26.48], [2.73, 5.6, 36.22], [0.16, 5.6, 35.59], [2.0, 6.77, 34.08], [4.57, 6.77, 33.33], [2.73, 5.6, 31.74], [0.15, 5.61, 31.01], [2.0, 6.77, 29.4], [4.56, 6.77, 28.65], [2.65, 5.56, 27.18], [0.06, 5.5, 26.5], [1.26, 7.94, 36.22], [3.83, 7.94, 35.59], [0.53, 9.11, 34.08], [3.1, 9.11, 33.33], [1.26, 7.94, 31.74], [3.83, 7.93, 30.99], [0.53, 9.1, 29.4], [3.11, 9.11, 28.65], [1.2, 7.94, 27.09], [3.72, 7.9, 26.45], [4.2, 3.26, 36.22], [1.63, 3.26, 35.59], [3.47, 4.43, 34.08], [0.89, 4.43, 33.33], [4.2, 3.26, 31.74], [1.63, 3.25, 31.01], [3.46, 4.43, 29.42], [0.89, 4.4, 28.7], [4.21, 3.19, 27.2], [1.61, 3.25, 26.44], [0.52, 0.91, 36.22], [3.1, 0.92, 35.59], [4.94, 2.09, 34.08], [2.36, 2.09, 33.33], [0.53, 0.92, 31.74], [3.09, 0.92, 31.0], [4.92, 2.08, 29.43], [2.36, 2.09, 28.69], [0.53, 0.9, 27.23], [3.12, 0.88, 26.39]], "largest_force_eV_per_A": 0.06}, "notes_on_the_results": {"warnings": ["GdTaO₄'s bare levels, and so the dipole, are those of its partly filled plane, and may be far from a real surface's. So may the line-up, where the crystals hardly bond.", "The joined cell has rearranged, moving an atom of O in GdTaO₄ by 1.4 Å, and another search could end elsewhere."]}, "run_times": ["structure search with the learned potential PET-MAD and D3 (196 atoms): 390 s on 16 vCPUs (AMD EPYC).", "r²SCAN+rVV10 potentials and edges of a bulk crystal in our DFT code (12 atoms): 5 s on 16 vCPUs (AMD EPYC).", "HSE06 band edges of a bulk crystal in our DFT code (12 atoms): 31 s on 16 vCPUs (AMD EPYC).", "r²SCAN+rVV10 relaxation of a slab in our DFT code, 4 runs (126 to 196 atoms): 598 to 18,831 s each on 16 vCPUs (AMD EPYC, Intel Xeon).", "r²SCAN+rVV10 single point of a slab in our DFT code, 2 runs (126 to 196 atoms): 334 to 5,063 s each on 16 vCPUs (Intel Xeon).", "r²SCAN+rVV10 relaxation of a slab in our DFT code (70 atoms): 144 s on 16 vCPUs (Intel Xeon).", "r²SCAN+rVV10 single point of a slab in our DFT code (70 atoms): 57 s on 16 vCPUs (Intel Xeon)."]}